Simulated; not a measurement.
{"formula": "Fr3SeF7", "space_group": "P4/mbm", "property": "Bader charges", "method": {"name": "r²SCAN, with Bader's analysis of the density", "program": "our DFT code", "known_error": "In our tests on over 100 crystals, our DFT code's and VASP's mean charges of an element differed by 0.01 e in the median, and by about 0.3 e at most, in perchlorates, where our DFT code's match a calculation with all the electrons."}, "notes": ["Sites are numbered by element in the order of the structure's list, and are given only where an element's atoms differ by 0.05 e or more.", "A Bader charge is not an oxidation state: in a salt it's usually smaller, and in an alloy it also counts how the atoms share the space.", "Our own script averages the atoms' charges, and gives any maximum of the density on a bond between two like atoms of a non-metal or metalloid to those atoms.", "The values leave out spin–orbit coupling.", "The remaining notes are on the crystal's structure and ground state.", "Nearly all the compounds of Fr from which the hull is built are copies of like elements' compounds, so a missing competing phase is likelier than usual.", "The gap of a halide in r²SCAN is typically 25 to 35% too narrow, by our tests.", "With spin–orbit coupling a gap in r²SCAN is usually too narrow, so it needn't be nearer the real one than the gap without."], "structure": {"cell": {"a": 8.635, "c": 6.522}, "sites": [["Fr", "2a", 0, 0, 0], ["Fr", "4h", 0.1913, 0.6913, 0.5], ["Se", "2d", 0, 0.5, 0], ["F", "2b", 0, 0, 0.5], ["F", "4g", 0.1592, 0.6592, 0], ["F", "8k", 0.3886, 0.8886, 0.2137]], "relaxed_in": "r²SCAN", "starting_structure": "a guess, made by putting other elements into another crystal's structure, with its cell estimated from like compounds, by learned potentials and a fit to DFT's volumes"}, "values": {"mean_charges_e": {"Fr": 0.94, "Se": 2.32, "F": -0.73}, "charges_of_unlike_sites_e": {"F1": -0.9, "F2": -0.7, "F3": -0.71}, "mean_basin_volumes_Å3": {"Fr": 39.6, "Se": 9.4, "F": 16.4}}, "ground_state": {"method": "r²SCAN", "program": "our DFT code", "energy_above_hull_meV_per_atom": 0, "magnetic_order": "none"}, "run_times": {"this_property": ["Our DFT code, r²SCAN single point with Bader charges (22 atoms, 72 k-points): 71 s on 4 vCPUs (Intel Xeon)."]}}